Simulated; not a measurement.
{"title": "Y dissolved in ordered Ta₄N₃", "series": ["Guests in ordered Ta₄N₃, on the Ta site", "Y in conducting nitrides, on a metal's site"], "method": "Plane-wave PAW DFT in our DFT code, in a neutral periodic cell of the ideal crystal, of fixed size, at 0 K, with no zero-point energy or spin–orbit coupling. The learned potential PET-MAD-S 1.6 proposed starting structures, and gives none of the values. r²SCAN relaxed them with quicker settings: a 2×2×2 k-mesh, a smearing of 0.2 eV, coarser grids, larger cores for a host's late metals, and plane waves that fade out around 390 eV. r²SCAN's energies are single points at those structures, on a 6×6×6 mesh (interpolated from a coarser one) with that cutoff at 510 eV and a search for lower electronic and magnetic states, and are extrapolated from a smearing of 0.1 eV to none. PBEsol, RPBE and optB86b-vdW gave single points on the coarse mesh, with spin only where r²SCAN has moments and with those structures stretched to each one's own lattice, and take r²SCAN's correction for the mesh. Tantalum has 13 valence electrons.", "definitions": "A solution energy is that of putting one guest atom in the crystal, and is positive where that costs energy. The guest comes from hexagonal close-packed Y. A removed host atom joins its own pure element (body-centred cubic Ta; N₂ gas), so energies for different sites aren't for one equilibrium. A relaxation volume is by how much the defect would swell the crystal at a fixed shape (which the bulk modulus also assumes), from the cell's pressure. The strain energy is roughly what that swelling would take off the solution energy, and hasn't been taken off.", "known_errors": "These solution energies haven't been checked against measurements. In tests, a final mesh 1.6 times as dense moved 9 solution energies by 0.03 eV on average (0.9% of their size, and 0.06 eV at most). Cells of twice the size moved 15 solution energies by 0.05 eV on average (1.4% of their size, and 0.19 eV at most). VASP in our DFT code's place moved 9 solution energies by 0.01 eV on average (0.3% of their size, and 0.03 eV at most).", "host": {"name": "ordered Ta₄N₃", "structure": "Nb₄N₃ type, which is rock salt with ordered vacancies on a quarter of the nitrogen sites", "space_group": "I4/mmm (139)", "r²SCAN lattice constants, Å": [4.381, 4.381, 8.578], "r²SCAN bulk modulus, GPa": 324, "supercell": "112 sites, at least 12.26 Å from their images", "formation energy, eV per atom": {"r²SCAN": -1.06, "PBEsol": -1.1, "RPBE": -0.75, "optB86b-vdW": -1.09}, "r²SCAN mean Bader charges, e": {"Ta": 1.41, "N": -1.89}}, "sites": {"on the Ta site": {"solution energy, eV": {"against pure Ta": {"r²SCAN": -0.8, "PBEsol": -0.62, "RPBE": -0.71, "optB86b-vdW": -0.78}}, "agreement": "r²SCAN, PBEsol, RPBE and optB86b-vdW put it from -0.80 to -0.62 eV, a spread of 23% of r²SCAN's value.", "in r²SCAN": {"guest's nearest atoms' distances, Å": {"N": [2.28, 2.28, 2.28, 2.28, 2.35]}, "guest's Bader charge, e": 1.68, "guest's Bader volume, Å³": 11.6, "guest's moment, μB": 0.0, "relaxation volume, Å³": 6.3, "those distances in the perfect crystal, Å": {"N": [2.2, 2.2, 2.2, 2.2, 2.3]}, "guest's distance from the site, Å": 0.03, "largest move of a host atom, Å": 0.1, "strain energy of the fixed cell, eV": 0.03, "atoms around the guest (x y z from it, Å)": "N -2.28 0.00 0.11; N 2.28 0.00 0.10; N 0.00 -2.28 0.10; N 0.00 2.28 0.10; N 0.00 0.00 2.35; Ta 0.00 -2.28 -2.06; Ta -2.28 0.00 -2.06; Ta 2.28 0.00 -2.06; Ta 0.00 2.28 -2.06; Ta -2.20 -2.20 0.27; Ta 2.20 -2.20 0.27; Ta -2.20 2.20 0.27; Ta 2.20 2.20 0.27; Ta 0.00 -2.20 2.26; Ta 2.20 0.00 2.26; Ta -2.20 0.00 2.26; Ta 0.00 2.20 2.26", "each Wyckoff site's energy over the lowest, with the quicker settings, eV": [["4c", 1.44], ["4e", 0.0]]}}}, "notes_on_the_results": {"doubts": ["In r²SCAN this ideal crystal would gain by forming vacancies at any chemical potentials, so a real one probably differs from it, and nothing is given for an equilibrium."]}, "run_times": ["r²SCAN relaxation of the perfect supercell, in our DFT code (112 atoms): 73 s on 16 vCPUs (AMD EPYC).", "r²SCAN single points at the full cutoff, on the fine mesh with a search for lower electronic states, and on the coarse mesh, in our DFT code (112 atoms): 1,028 s on 16 vCPUs (AMD EPYC).", "single points in PBEsol, RPBE, optB86b-vdW, in our DFT code (112 atoms): 108 s on 8 vCPUs (AMD EPYC).", "relaxations of a reference crystal or molecule in each functional, in our DFT code, 8 runs (1 to 7 atoms): 5 to 128 s each on 8 vCPUs (AMD EPYC).", "a search for single sites' forms with the learned potential PET-MAD-S 1.6, which only proposes structures (112 atoms): 264 s on 4 vCPUs (AMD EPYC).", "r²SCAN relaxations of one site, in our DFT code (112 atoms): 223 s on 8 vCPUs (AMD EPYC 9755).", "r²SCAN single points at the full cutoff, on the fine mesh with a search for lower electronic states, and on the coarse mesh, in our DFT code (112 atoms): 46 s on one H100.", "single points in PBEsol, RPBE, optB86b-vdW, in our DFT code (112 atoms): 11 s on one H100."]}